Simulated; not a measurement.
{"series": "Wet etching by H₃O⁺ (hydrolysis), with 3 further water molecules: B(OH)₂ bound to a bridge", "what_changes": "the group that leaves", "about": "These values are gathered from the members' own records, and the series may have further members that aren't given here. A pair of members is compared in the methods that have both. The methods disagree on it if two put it in opposite orders, each by more than any stated margin, and it's otherwise too close to tell if one is within that margin. Signs are counted likewise. A percentage is null where the mean size is within the margin. Agreement between methods doesn't show that they're right.", "quantities": [{"quantity": "the free-energy barrier at 25 °C, in kJ/mol, as the largest rise from the separate reactants, their complex or an intermediate", "methods_and_checks": ["Each cluster is a free molecule, whose name gives the bond that breaks after a dash, or as atoms 1 and 2 of its SMILES, and one step's rate isn't a film's etch rate. The functionals' values are def2-TZVPD single points by PySCF 2.15.1, in SMD water unless another continuum is named, on B3LYP-D4's structures, which a learned potential proposed, and with B3LYP-D4's vibrations. Any CCSD(T) is Psi4 1.11's DLPNO, with MP2's correction to the basis limit and ωB97M-V's solvation. The separate reactants are the cluster alone, and the etchant with its waters, each at 1 mol/L but for water, which is pure. Every method's barrier is along the path whose top is the lowest found by ωB97M-V, though it may start from a minimum beside that path, and every method's highest free energy is on that same path, which needn't be the lowest by the other methods. These calculations missed their check against measurements. ωB97M-V's barriers are 13 kJ/mol (17%) off on average for molecules in water, and order 49 of 53 clearly different pairs rightly, but its differences are about as far off as the measured ones are large. Against films' etch rates it's 27 kJ/mol (30%) off for Si, Ge and their compounds, and 44 (54%) too low for metals' oxides. It orders only 24 of 35 clear pairs of films rightly, and wrongly makes nitride faster than silica in dilute HF, and Ge slower than Si in H₂O₂.", {"for": ["B(OH)₂–OB(OH)₂", "B(OH)₂–OSi(OH)₃", "B(OH)₂–OPO(OH)₂", "B(OH)₂–NHBH₂"], "about": "H₃O⁺ has to stay beside the bond, and one of its own few waters attacks, so its barrier is probably higher than in a bath. "}, "Water's own path also runs in such a bath, so a barrier above water's doesn't mean that this etchant slows the step."], "members": [{"member": "B(OH)₂–OB(OH)₂", "note": "Associative.", "PBE0-D3(BJ)": 63.1, "r²SCAN-D4": 58.4, "LC-ωPBE-D3(BJ)": 66.8, "CCSD(T)": 69.3, "ωB97M-V in C-PCM": 76.7}, {"member": "B(OH)₂–OSi(OH)₃", "note": "Associative.", "PBE0-D3(BJ)": 73.6, "r²SCAN-D4": 69.9, "LC-ωPBE-D3(BJ)": 78.1, "CCSD(T)": 83.1, "ωB97M-V in C-PCM": 77.6}, {"member": "B(OH)₂–OPO(OH)₂", "note": "Associative.", "PBE0-D3(BJ)": 39.7, "r²SCAN-D4": 37.2, "LC-ωPBE-D3(BJ)": 45.8, "ωB97M-V in C-PCM": 53.9}, {"member": "B(OH)₂–NHSiH₃", "note": "Associative.", "ωB97M-V": 48.4, "PBE0-D3(BJ)": 53.9, "r²SCAN-D4": 51.2, "LC-ωPBE-D3(BJ)": 55.0, "CCSD(T)": 49.6, "ωB97M-V in C-PCM": 48.4}, {"member": "B(OH)₂–NHBH₂", "note": "Associative.", "PBE0-D3(BJ)": 98.8, "r²SCAN-D4": 94.5, "LC-ωPBE-D3(BJ)": 99.8, "CCSD(T)": 106.5, "ωB97M-V in C-PCM": 110.8}]}, {"quantity": "the path's highest free energy above the separate reactants at 25 °C, in kJ/mol", "methods_and_checks": ["Each cluster is a free molecule, whose name gives the bond that breaks after a dash, or as atoms 1 and 2 of its SMILES, and one step's rate isn't a film's etch rate. The functionals' values are def2-TZVPD single points by PySCF 2.15.1, in SMD water unless another continuum is named, on B3LYP-D4's structures, which a learned potential proposed, and with B3LYP-D4's vibrations. Any CCSD(T) is Psi4 1.11's DLPNO, with MP2's correction to the basis limit and ωB97M-V's solvation. The separate reactants are the cluster alone, and the etchant with its waters, each at 1 mol/L but for water, which is pure. Every method's barrier is along the path whose top is the lowest found by ωB97M-V, though it may start from a minimum beside that path, and every method's highest free energy is on that same path, which needn't be the lowest by the other methods. These calculations missed their check against measurements. ωB97M-V's barriers are 13 kJ/mol (17%) off on average for molecules in water, and order 49 of 53 clearly different pairs rightly, but its differences are about as far off as the measured ones are large. Against films' etch rates it's 27 kJ/mol (30%) off for Si, Ge and their compounds, and 44 (54%) too low for metals' oxides. It orders only 24 of 35 clear pairs of films rightly, and wrongly makes nitride faster than silica in dilute HF, and Ge slower than Si in H₂O₂.", {"for": ["B(OH)₂–OB(OH)₂", "B(OH)₂–OSi(OH)₃", "B(OH)₂–OPO(OH)₂", "B(OH)₂–NHBH₂"], "about": "H₃O⁺ has to stay beside the bond, and one of its own few waters attacks, so its barrier is probably higher than in a bath. "}, "Water's own path also runs in such a bath, so a barrier above water's doesn't mean that this etchant slows the step."], "members": [{"member": "B(OH)₂–OB(OH)₂", "PBE0-D3(BJ)": 63.1, "r²SCAN-D4": 58.4, "LC-ωPBE-D3(BJ)": 66.8, "CCSD(T)": 69.3, "ωB97M-V in C-PCM": 76.7}, {"member": "B(OH)₂–OSi(OH)₃", "PBE0-D3(BJ)": 73.6, "r²SCAN-D4": 69.9, "LC-ωPBE-D3(BJ)": 78.1, "CCSD(T)": 83.1, "ωB97M-V in C-PCM": 77.6}, {"member": "B(OH)₂–OPO(OH)₂", "PBE0-D3(BJ)": 39.7, "r²SCAN-D4": 37.2, "LC-ωPBE-D3(BJ)": 45.8, "ωB97M-V in C-PCM": 53.9}, {"member": "B(OH)₂–NHSiH₃", "ωB97M-V": 48.4, "PBE0-D3(BJ)": 53.9, "r²SCAN-D4": 51.2, "LC-ωPBE-D3(BJ)": 55.0, "CCSD(T)": 49.6, "ωB97M-V in C-PCM": 48.4}, {"member": "B(OH)₂–NHBH₂", "PBE0-D3(BJ)": 98.8, "r²SCAN-D4": 94.5, "LC-ωPBE-D3(BJ)": 99.8, "CCSD(T)": 106.5, "ωB97M-V in C-PCM": 110.8}]}]}